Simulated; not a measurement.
{"series": "Pairs of C on a site of As with a defect on a site of B in zinc-blende BAs, at the charge -1", "what_changes": "the partner", "about": "These values are gathered from the members' own records, and the series may have further members that aren't given here. A pair of members is compared in the methods that have both. The methods disagree on it if two put it in opposite orders, each by more than any stated margin, and it's otherwise too close to tell if one is within that margin. Signs are counted likewise. A percentage is null where the mean size is within the margin. Agreement between methods doesn't show that they're right.", "quantities": [{"quantity": "the relaxation volume with the Fermi level tied to the valence band's edge, in Å³", "methods_and_checks": ["Plane-wave PAW DFT, from supercells' stresses, with each method on its own lattice. Against measurements, and as a share of their mean size, HSE06 missed the volumes of 12 dopants in Si, Ge, GaAs and diamond by 20% on average, the pressure shifts of 16 levels in Si, Ge, GaAs and InP by 19%, and the traceless dipoles of 6 defects in Si and diamond by 26%, with every clear sign right. Most of those levels' shifts are largely the band's own. No other host was checked, and so no oxide or nitride."], "members": [{"member": "As on a site of B", "HSE06": 0.7, "DD-r²SCAN": 1.2, "r²SCAN": 1.2}, {"member": "Be on a site of B", "HSE06": -10.5, "DD-r²SCAN": -10.3, "r²SCAN": -10.6}, {"member": "a vacancy of B", "HSE06": -12.2, "DD-r²SCAN": -12.1, "r²SCAN": -12.2}], "agreement": {"margin": 0.7, "all methods": {"on_each_member's_sign": {"agree": 2, "disagree": 0, "too_close_to_tell": 1}, "on_each_pair's_order": {"agree": 3, "disagree": 0}}, "DD-r²SCAN against HSE06": {"on_each_member's_sign": {"agree": 2, "disagree": 0, "too_close_to_tell": 1}, "on_each_pair's_order": {"agree": 3, "disagree": 0}, "mean_difference": 0.267, "mean_absolute_difference_as_percent_of_the_mean_size": 3.4, "mean_absolute_difference_in_changes_between_members_as_percent_of_their_mean_size": 3.1}, "r²SCAN against HSE06": {"on_each_member's_sign": {"agree": 2, "disagree": 0, "too_close_to_tell": 1}, "on_each_pair's_order": {"agree": 3, "disagree": 0}, "mean_difference": 0.133, "mean_absolute_difference_as_percent_of_the_mean_size": 2.6, "mean_absolute_difference_in_changes_between_members_as_percent_of_their_mean_size": 4.7}}}]}